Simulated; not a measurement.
{"series": "Paramagnetic pairs with a vacancy of O in monoclinic ZrO₂, at the charge +2", "what_changes": "its partner (a small v is a vacancy)", "about": "These values are gathered from the members' own records, and the series may have further members that aren't given here. A pair of members is compared in the methods that have both. The methods disagree on it if two put it in opposite orders, each by more than any stated margin, and it's otherwise too close to tell if one is within that margin. Signs are counted likewise. A percentage is null where the mean size is within the margin. Agreement between methods doesn't show that they're right.", "quantities": [{"quantity": "the principal hyperfine coupling of ¹⁷O, for the shell and along the axis where it's largest in HSE06, in MHz", "methods_and_checks": ["These are calculated by DFT in VASP, in HSE06, a dielectric-dependent PBE0, r²SCAN and PBEsol, all at HSE06's static structure, with no spin–orbit coupling. Even in the hybrids, a small isotropic part can be off by tens of per cent or more for that reason, as each record's tests on radicals show. Each cell has one k-point. For the same spin density a coupling goes as 1/S. Against measured couplings, HSE06's median error in size was 7% for nuclei other than transition-metal guests' own, which passed our check, and 39% for those, which missed it: d³ and d⁵ ions were too small, and the d⁷ and d⁸ ions of Co, Ni and Cu too large."], "members": [{"member": "Al_Zr, S = 1/2", "note": "on site 2 of O's 2 kinds (3 Zr at a mean 2.09 Å in the crystal); a small coupling of Zr is rough", "HSE06": -302.0, "DD-PBE0": -292.0, "r²SCAN": -329.0, "PBEsol": -222.0}, {"member": "Cl_O, S = 1/2", "note": "on site 2 of O's 2 kinds (3 Zr at a mean 2.09 Å in the crystal) and site 2 of O's 2 kinds (3 Zr at a mean 2.09 Å in the crystal); a small coupling of Zr is rough; the PAW file's error in its metal's a is large", "HSE06": -12.5, "DD-PBE0": -12.3, "r²SCAN": -15.0, "PBEsol": -10.7}, {"member": "Ga_Zr, S = 1/2", "note": "on site 2 of O's 2 kinds (3 Zr at a mean 2.09 Å in the crystal); a small coupling of Zr is rough", "HSE06": -308.0, "DD-PBE0": -297.0, "r²SCAN": -332.0, "PBEsol": -213.0}, {"member": "La_Zr, S = 1/2", "note": "on site 2 of O's 2 kinds (3 Zr at a mean 2.09 Å in the crystal); a small coupling of Zr is rough", "HSE06": -281.0, "DD-PBE0": -269.0, "r²SCAN": -295.0, "PBEsol": -185.0}, {"member": "Nb_Zr, S = 1/2", "note": "on site 2 of O's 2 kinds (3 Zr at a mean 2.09 Å in the crystal); a small coupling of Zr is rough; the PAW file's error in its metal's a is large", "HSE06": -18.8, "DD-PBE0": -18.5, "r²SCAN": -21.1, "PBEsol": -16.5}, {"member": "Sc_Zr, S = 1/2", "note": "on site 2 of O's 2 kinds (3 Zr at a mean 2.09 Å in the crystal); a small coupling of Zr is rough", "HSE06": -280.0, "DD-PBE0": -269.0, "r²SCAN": -295.0, "PBEsol": -188.0}], "agreement": {"margin": 1.0, "all methods": {"on_each_member's_sign": {"agree": 6, "disagree": 0}, "on_each_pair's_order": {"agree": 13, "disagree": 1, "too_close_to_tell": 1}}, "DD-PBE0 against HSE06": {"on_each_member's_sign": {"agree": 6, "disagree": 0}, "on_each_pair's_order": {"agree": 14, "disagree": 0, "too_close_to_tell": 1}, "mean_difference": 7.42, "mean_absolute_difference_as_percent_of_the_mean_size": 3.7, "mean_absolute_difference_in_changes_between_members_as_percent_of_their_mean_size": 4.0}, "r²SCAN against HSE06": {"on_each_member's_sign": {"agree": 6, "disagree": 0}, "on_each_pair's_order": {"agree": 14, "disagree": 0, "too_close_to_tell": 1}, "mean_difference": -14.1, "mean_absolute_difference_as_percent_of_the_mean_size": 7.1, "mean_absolute_difference_in_changes_between_members_as_percent_of_their_mean_size": 8.1}, "PBEsol against HSE06": {"on_each_member's_sign": {"agree": 6, "disagree": 0}, "on_each_pair's_order": {"agree": 13, "disagree": 1, "too_close_to_tell": 1}, "mean_difference": 61.2, "mean_absolute_difference_as_percent_of_the_mean_size": 30.5, "mean_absolute_difference_in_changes_between_members_as_percent_of_their_mean_size": 32.7}}}, {"quantity": "the principal hyperfine coupling of ⁹¹Zr, for the shell and along the axis where it's largest in HSE06, in MHz", "methods_and_checks": ["These are calculated by DFT in VASP, in HSE06, a dielectric-dependent PBE0, r²SCAN and PBEsol, all at HSE06's static structure, with no spin–orbit coupling. Even in the hybrids, a small isotropic part can be off by tens of per cent or more for that reason, as each record's tests on radicals show. Each cell has one k-point. For the same spin density a coupling goes as 1/S. Against measured couplings, HSE06's median error in size was 7% for nuclei other than transition-metal guests' own, which passed our check, and 39% for those, which missed it: d³ and d⁵ ions were too small, and the d⁷ and d⁸ ions of Co, Ni and Cu too large."], "members": [{"member": "Al_Zr, S = 1/2", "note": "on site 2 of O's 2 kinds (3 Zr at a mean 2.09 Å in the crystal); a small coupling of Zr is rough", "HSE06": 15.0, "DD-PBE0": 14.3, "r²SCAN": 14.5, "PBEsol": 11.6}, {"member": "Cl_O, S = 1/2", "note": "on site 2 of O's 2 kinds (3 Zr at a mean 2.09 Å in the crystal) and site 2 of O's 2 kinds (3 Zr at a mean 2.09 Å in the crystal); a small coupling of Zr is rough; the PAW file's error in its metal's a is large", "HSE06": -76.1, "DD-PBE0": -75.1, "r²SCAN": -74.5, "PBEsol": -79.0}, {"member": "Ga_Zr, S = 1/2", "note": "on site 2 of O's 2 kinds (3 Zr at a mean 2.09 Å in the crystal); a small coupling of Zr is rough", "HSE06": 14.8, "DD-PBE0": 13.8, "r²SCAN": 13.8, "PBEsol": 10.9}, {"member": "La_Zr, S = 1/2", "note": "on site 2 of O's 2 kinds (3 Zr at a mean 2.09 Å in the crystal); a small coupling of Zr is rough", "HSE06": 13.3, "DD-PBE0": 11.9, "r²SCAN": 12.4, "PBEsol": 8.85}, {"member": "Nb_Zr, S = 1/2", "note": "on site 2 of O's 2 kinds (3 Zr at a mean 2.09 Å in the crystal); a small coupling of Zr is rough; the PAW file's error in its metal's a is large", "HSE06": -14.8, "DD-PBE0": -15.1, "r²SCAN": -13.8, "PBEsol": -16.7}, {"member": "Sc_Zr, S = 1/2", "note": "on site 2 of O's 2 kinds (3 Zr at a mean 2.09 Å in the crystal); a small coupling of Zr is rough", "HSE06": 8.83, "DD-PBE0": 8.68, "r²SCAN": 8.16, "PBEsol": 7.45}], "agreement": {"margin": 1.0, "all methods": {"on_each_member's_sign": {"agree": 6, "disagree": 0}, "on_each_pair's_order": {"agree": 14, "disagree": 0, "too_close_to_tell": 1}}, "DD-PBE0 against HSE06": {"on_each_member's_sign": {"agree": 6, "disagree": 0}, "on_each_pair's_order": {"agree": 14, "disagree": 0, "too_close_to_tell": 1}, "mean_difference": -0.425, "mean_absolute_difference_as_percent_of_the_mean_size": 3.2, "mean_absolute_difference_in_changes_between_members_as_percent_of_their_mean_size": 2.7}, "r²SCAN against HSE06": {"on_each_member's_sign": {"agree": 6, "disagree": 0}, "on_each_pair's_order": {"agree": 14, "disagree": 0, "too_close_to_tell": 1}, "mean_difference": -0.0783, "mean_absolute_difference_as_percent_of_the_mean_size": 4.0, "mean_absolute_difference_in_changes_between_members_as_percent_of_their_mean_size": 3.4}, "PBEsol against HSE06": {"on_each_member's_sign": {"agree": 6, "disagree": 0}, "on_each_pair's_order": {"agree": 14, "disagree": 0, "too_close_to_tell": 1}, "mean_difference": -2.99, "mean_absolute_difference_as_percent_of_the_mean_size": 12.6, "mean_absolute_difference_in_changes_between_members_as_percent_of_their_mean_size": 4.0}}}]}